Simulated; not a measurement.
{"series": "Selective deposition: Ru(EtCp)(dmpd) [(2,4-dimethylpentadienyl)(ethylcyclopentadienyl)ruthenium] on a layer of each inhibitor on amorphous Si₃N₄ with 4.3 NH₂ and 4.3 NH per nm²", "what_changes": "the inhibitor", "about": "These values are gathered from the members' own records, and the series may have further members that aren't given here. A pair of members is compared in the methods that have both. The methods disagree on it if two put it in opposite orders, each by more than any stated margin, and it's otherwise too close to tell if one is within that margin. Signs are counted likewise. A percentage is null where the mean size is within the margin. Agreement between methods doesn't show that they're right.", "quantities": [{"quantity": "the whole precursor's adsorption energy on the full layer, in eV", "methods_and_checks": ["Plane-wave PAW DFT on slabs in the DFT code. Learned potentials proposed the structures, r²SCAN+rVV10 converged them, and any other method is a single point on those. Energies have no zero-point terms. Each member has the fastest of its searched reactions, by transition-state theory at 250 °C and 10 Pa, so the sort can change along the series. A product can fall back until its by-product leaves, or until a further step uses it up, which is assumed to take a second. An H atom that splits off an arriving molecule on a metal is assumed not to return. The layer is one packing in a small periodic cell, on an ideal slab, and a missing molecule repeats in every cell. A real layer has a range of gaps, and boundaries and dirt, and can spread aside to make room. A co-reactant can also change it, as by hydrolysing a silane's remaining ligands. So these numbers don't say whether a real film grows. No barrier in a layer has been checked against a measurement. Forty cases on layers were searched again, from another seed and with twice the effort. In r²SCAN+rVV10, 76 bound states moved by 0.06 eV on average (5% of the binding), and three were lower by 0.2 to 0.9 eV. 126 reactions' tops moved by 0.15 eV (13% of their mean distance from the gas's level): 12 were lower by 0.2 to 1.3 eV, and 14 higher by 0.2 to 1.0. So the fastest rate at 250 °C moved over a hundredfold on 17 of 75 faces. Both searches share their potentials and their rules for sites, and can miss the same path. These are calculated steps on ideal slabs, and no forecast of whether or where a film grows, even where the methods agree. A rule that we built on such steps called 22 of 50 published cases of selective deposition rightly (44%), where always saying “no selectivity” gets 25."], "members": [{"member": "AcOH [acetic acid]", "r²SCAN+rVV10": -0.96, "rev-vdW-DF2": -0.85, "optB88-vdW": -1.2, "HSE06-D3(BJ)": -1.0, "ωB97M-V": -1.11}, {"member": "butanal", "r²SCAN+rVV10": -1.0, "rev-vdW-DF2": -0.86, "optB88-vdW": -1.21, "HSE06-D3(BJ)": -1.13}]}, {"quantity": "the energy of the fastest reaction's top on the full layer, from the reactants, in eV", "methods_and_checks": ["Plane-wave PAW DFT on slabs in the DFT code. Learned potentials proposed the structures, r²SCAN+rVV10 converged them, and any other method is a single point on those. Energies have no zero-point terms. Each member has the fastest of its searched reactions, by transition-state theory at 250 °C and 10 Pa, so the sort can change along the series. A product can fall back until its by-product leaves, or until a further step uses it up, which is assumed to take a second. An H atom that splits off an arriving molecule on a metal is assumed not to return. The layer is one packing in a small periodic cell, on an ideal slab, and a missing molecule repeats in every cell. A real layer has a range of gaps, and boundaries and dirt, and can spread aside to make room. A co-reactant can also change it, as by hydrolysing a silane's remaining ligands. So these numbers don't say whether a real film grows. No barrier in a layer has been checked against a measurement. Forty cases on layers were searched again, from another seed and with twice the effort. In r²SCAN+rVV10, 76 bound states moved by 0.06 eV on average (5% of the binding), and three were lower by 0.2 to 0.9 eV. 126 reactions' tops moved by 0.15 eV (13% of their mean distance from the gas's level): 12 were lower by 0.2 to 1.3 eV, and 14 higher by 0.2 to 1.0. So the fastest rate at 250 °C moved over a hundredfold on 17 of 75 faces. Both searches share their potentials and their rules for sites, and can miss the same path. These are calculated steps on ideal slabs, and no forecast of whether or where a film grows, even where the methods agree. A rule that we built on such steps called 22 of 50 published cases of selective deposition rightly (44%), where always saying “no selectivity” gets 25."], "members": [{"member": "AcOH [acetic acid]", "note": "N–H* + Ru(EtCp)(dmpd) → N–Ru(EtCp)* + Hdmpd. Its top is a constrained structure, and no saddle.", "rev-vdW-DF2": 2.22, "optB88-vdW": 1.74, "HSE06-D3(BJ)": 2.21, "ωB97M-V": 1.81}, {"member": "butanal", "note": "N–H* + Ru(EtCp)(dmpd) → N–Ru(EtCp)* + Hdmpd. Its top is a constrained structure, and no saddle.", "rev-vdW-DF2": 0.58, "optB88-vdW": 0.19, "HSE06-D3(BJ)": 0.59}]}, {"quantity": "the whole precursor's adsorption energy on the layer with one molecule missing, in eV", "methods_and_checks": ["Plane-wave PAW DFT on slabs in the DFT code. Learned potentials proposed the structures, r²SCAN+rVV10 converged them, and any other method is a single point on those. Energies have no zero-point terms. Each member has the fastest of its searched reactions, by transition-state theory at 250 °C and 10 Pa, so the sort can change along the series. A product can fall back until its by-product leaves, or until a further step uses it up, which is assumed to take a second. An H atom that splits off an arriving molecule on a metal is assumed not to return. The layer is one packing in a small periodic cell, on an ideal slab, and a missing molecule repeats in every cell. A real layer has a range of gaps, and boundaries and dirt, and can spread aside to make room. A co-reactant can also change it, as by hydrolysing a silane's remaining ligands. So these numbers don't say whether a real film grows. No barrier in a layer has been checked against a measurement. Forty cases on layers were searched again, from another seed and with twice the effort. In r²SCAN+rVV10, 76 bound states moved by 0.06 eV on average (5% of the binding), and three were lower by 0.2 to 0.9 eV. 126 reactions' tops moved by 0.15 eV (13% of their mean distance from the gas's level): 12 were lower by 0.2 to 1.3 eV, and 14 higher by 0.2 to 1.0. So the fastest rate at 250 °C moved over a hundredfold on 17 of 75 faces. Both searches share their potentials and their rules for sites, and can miss the same path. These are calculated steps on ideal slabs, and no forecast of whether or where a film grows, even where the methods agree. A rule that we built on such steps called 22 of 50 published cases of selective deposition rightly (44%), where always saying “no selectivity” gets 25."], "members": [{"member": "AcOH [acetic acid]", "r²SCAN+rVV10": -1.01, "rev-vdW-DF2": -0.91, "optB88-vdW": -1.26, "HSE06-D3(BJ)": -1.07, "ωB97M-V": -1.16}]}, {"quantity": "the energy of the fastest reaction's top on the layer with one molecule missing, from the reactants, in eV", "methods_and_checks": ["Plane-wave PAW DFT on slabs in the DFT code. Learned potentials proposed the structures, r²SCAN+rVV10 converged them, and any other method is a single point on those. Energies have no zero-point terms. Each member has the fastest of its searched reactions, by transition-state theory at 250 °C and 10 Pa, so the sort can change along the series. A product can fall back until its by-product leaves, or until a further step uses it up, which is assumed to take a second. An H atom that splits off an arriving molecule on a metal is assumed not to return. The layer is one packing in a small periodic cell, on an ideal slab, and a missing molecule repeats in every cell. A real layer has a range of gaps, and boundaries and dirt, and can spread aside to make room. A co-reactant can also change it, as by hydrolysing a silane's remaining ligands. So these numbers don't say whether a real film grows. No barrier in a layer has been checked against a measurement. Forty cases on layers were searched again, from another seed and with twice the effort. In r²SCAN+rVV10, 76 bound states moved by 0.06 eV on average (5% of the binding), and three were lower by 0.2 to 0.9 eV. 126 reactions' tops moved by 0.15 eV (13% of their mean distance from the gas's level): 12 were lower by 0.2 to 1.3 eV, and 14 higher by 0.2 to 1.0. So the fastest rate at 250 °C moved over a hundredfold on 17 of 75 faces. Both searches share their potentials and their rules for sites, and can miss the same path. These are calculated steps on ideal slabs, and no forecast of whether or where a film grows, even where the methods agree. A rule that we built on such steps called 22 of 50 published cases of selective deposition rightly (44%), where always saying “no selectivity” gets 25."], "members": [{"member": "AcOH [acetic acid]", "note": "N–H* + Ru(EtCp)(dmpd) → N–Ru(EtCp)* + Hdmpd. Its top is a constrained structure, and no saddle.", "rev-vdW-DF2": 2.31, "optB88-vdW": 1.86, "HSE06-D3(BJ)": 2.17, "ωB97M-V": 1.98}]}]}